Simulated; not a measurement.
{"property": "local vibrational modes of a defect", "host": "hexagonal La₂O₃", "formula": "La2O3", "defect": "Zr on a site of La paired with an interstitial O", "symbol": "Zr_La–O_i", "charge": "+2", "space_group_of_the_host": "P-3m1", "series": ["Local modes of an interstitial O paired with another defect, in hexagonal La₂O₃", "Local modes of Zr_La–O_i in hexagonal La₂O₃, by charge", "Local modes of Zr_La–O_i(+2) across hosts"], "method": "Every value is calculated by DFT, and not measured, in the plane-wave PAW program VASP 6.6.1, and is in the meta-GGA r²SCAN unless it's under another method's name. The cell has 70 sites, on the lattice of r²SCAN in our DFT code, with one mean-value k-point, a cutoff of 500 eV and the PAW files La_GW, O_GW_new and Zr_sv_GW. Its charge has a uniform background, and its forces no correction for that. Each run began with a rough one in PBEsol, from neutral atoms, whose mismatch in charge can set off a BRMIX warning there. The form and spin that it starts from were the lowest at this charge in HSE06, in a search of many sites, shapes and spins in our DFT code, on an earlier build, in which this charge is stable for some Fermi levels. That leaves out states whose carrier spreads into the host's bands. Such a search misses a lower form in about 4% of cases. r²SCAN relaxed that start, and moved the light atom (O#1) by ±0.02 Å along three axes. The other force constants began as the perfect supercell's in r²SCAN, with guessed springs for new bonds. Those that a local mode needs were then calculated, by further moves along it, until at least 95% of it lay along calculated moves. That analysis is by our own code. To compare methods, the screened hybrid HSE06 and the GGAs PBEsol and RPBE were each set to relax the defect in that cell, and to move it there along the highest of those modes, up to three (only the highest of a degenerate set), allowing for a small change in their shape. All keep that one lattice. Each method's own would change its values. There is no dispersion term, spin–orbit coupling, temperature or zero-point expansion of the lattice.", "lab_check": "For modes of heavier atoms, r²SCAN passed a check against 45 measured lines in semiconductors, with none in an oxide. It found no mode for one. Its harmonic values of the rest were 2.0% off on average and 9% at worst, and its changes between defects in one host were 8% off, with the right sign in 269 of the 270 that were over 3%. HSE06 was about 2% off, and PBEsol and RPBE 3 to 4% too low. Over both H and heavier atoms, 45 isotope shifts were 4.6% off. Most of the measured lines were read in abstracts, reviews and tables, and no mode in a gap of the host's bands was among them.", "known_error": "In 95 defects in oxides, nitrides and other crystals with wide gaps, a cell of about twice this size changed local modes by 0.5% on average and 2.6% at most, but for one that relaxed otherwise. A 2×2×2 k-mesh changed those of about 120 defects by 0.2% on average and 3% at most. Harder PAW files at 950 eV changed 115 defects' modes by 0.5% on average and 7% at most. Moving every atom changed three defects' by at most 0.2%. A mode near a band's edge can count as local in one cell and not in another, and one can be missed if it's weakly localised, above all in a gap, or if it lies mostly on a displaced neighbour. Under 1,000 cm⁻¹ HSE06's values, which come from its forces, are now and then rough. ", "definitions": "A local mode here lies outside the perfect crystal's phonon bands (over 1% above their top, or in a gap and 2.5% clear of them), and has at least 30% of its kinetic energy on the light atoms and their neighbours. The defect's other atoms may have modes of their own, which are given apart, and only where they were calculated and lie over 2% above the bands. The point group is that of the atoms within about 3 Å of the defect, to 0.05 Å. Modes that it makes degenerate are given as one, at their mean, since the cell's shape and its k-points can split them, and can lower the point group too. Wavenumbers are harmonic unless they're called anharmonic, and are for each element's commonest isotope. Whether a mode shows in infrared absorption or Raman scattering isn't calculated. A light atom's force constants and own wavenumbers are with every other atom held, along its three principal axes, and aren't lines of a spectrum. Its quartiles are those of the wavenumbers among which its kinetic energy along that axis is shared once all atoms move. Inside the host's bands these are rough, since they rest mostly on the perfect crystal's force constants, and are no sharp lines. A small v is a vacancy.", "notes": ["In the search this charge was not stable in r²SCAN, so it may not occur in equilibrium.", "PBEsol has no values, as by our test it relaxed to another structure, or put the unpaired electrons elsewhere.", "RPBE has no values, as by our test it relaxed to another structure, or put the unpaired electrons elsewhere."], "structure_in_r²SCAN": {"shape": "One Zr lies 0.39 Å from a 7-fold site of La, with 6 O at 2.05 to 2.28 Å. One O lies 0.99 Å from a 6-fold site of O, with 1 O at 1.37 Å, 1 Zr at 2.28 Å and 3 La at 2.52 to 2.93 Å. Those two atoms are 2.28 Å apart.", "point_group": "C1", "atoms_Å": {"O#1": "0.000 0.000 0.000", "O#2": "0.599 1.211 0.237", "Zr#3": "0.539 -1.501 -1.628", "La#4": "-1.712 -0.282 1.832", "La#5": "-1.623 2.023 -1.332", "La#6": "2.349 -0.245 1.727", "O#7": "-1.290 -0.437 -1.938"}, "largest_force_left_eV/Å": 0.009}, "electrons_in_r²SCAN": {"net_spin_μB": 1, "moments_in_the_atoms'_spheres_μB": {"O#1": 0.36, "O#2": 0.22, "O#7": 0.2}, "least_gap_within_one_spin_at_the_k_point_eV": 0.56, "energies_of_other_net_spins_above_it_unrelaxed_eV": {"3 μB": 4.24}}, "top_of_the_host's_phonon_bands_in_r²SCAN": "552 cm⁻¹, from the force constants of a perfect cell of 120 sites. Those lack the long-range field of the longest longitudinal optical waves, which may lie higher, or in a gap. Without that field a gap among the optical bands can also close, and a mode in it then isn't listed.", "local_modes": [{"r²SCAN_wavenumber_cm⁻¹": 1010, "degeneracy": 1, "lies": "83% above the host's phonon bands", "motion": "It mainly stretches O#2–O#1.", "shares_of_its_kinetic_energy": {"O#2": 0.51, "O#1": 0.48}, "moves_for_a_longest_of_1": {"O#1": "-0.40 -0.87 -0.17", "O#2": "0.44 0.88 0.16"}, "changes_of_bonds_with_those_moves": {"O#1–O#2": 1.97, "O#1–Zr#3": -0.6, "O#1–La#4": -0.24, "O#1–La#5": 0.31, "O#1–La#6": 0.35}, "direction_of_O#1's_move": "80° from the c axis", "isotopes_in_r²SCAN": [{"change": "¹⁸O in place of ¹⁶O at O#1", "wavenumber_cm⁻¹": 983, "shift_cm⁻¹": -27.2}, {"change": "¹⁸O in place of ¹⁶O at O#2", "wavenumber_cm⁻¹": 981, "shift_cm⁻¹": -29.1}], "by_method_cm⁻¹": {"r²SCAN": 1010, "HSE06": 1206}, "methods'_range_as_%_of_their_mean": 17.7}], "modes_above_the_bands_on_the_defect's_other_atoms": [{"r²SCAN_wavenumber_cm⁻¹": 622, "atom_with_the_largest_share": "O (31%), 4.0 Å from the nearest light atom, with Zr at 2.05 Å, La at 2.42 Å, La at 2.47 Å, La at 2.49 Å, O at 2.70 Å, O at 2.78 Å, O at 2.88 Å and O at 2.93 Å"}], "light_atoms_in_r²SCAN": [{"atom": "O#1", "neighbours_Å": {"O#2": 1.371, "Zr#3": 2.279, "La#4": 2.523, "La#5": 2.916, "La#6": 2.926}, "principal_axes": [{"axis": "0.41 0.89 0.19", "force_constant_eV/Å²": 30.1, "own_wavenumber_cm⁻¹": 715, "quartiles_cm⁻¹": [200, 330, 1010]}, {"axis": "0.59 -0.10 -0.80", "force_constant_eV/Å²": 9.85, "own_wavenumber_cm⁻¹": 409, "quartiles_cm⁻¹": [400, 410, 440]}, {"axis": "0.70 -0.44 0.57", "force_constant_eV/Å²": 1.53, "own_wavenumber_cm⁻¹": 161, "quartiles_cm⁻¹": [100, 140, 170]}]}], "bonds_by_method_Å": {"O#1–O#2": {"r²SCAN": 1.371, "HSE06": 1.321}}, "host_crystal": {"primitive_cell_Å": ["3.9352 0.0000 0.0000", "-1.9676 3.4080 0.0000", "0.0000 0.0000 6.1270"], "supercell_matrices": {"70 sites": [[2, -1, 0], [-1, -3, -1], [1, 3, -1]]}}, "run_times": ["r²SCAN relaxation, force constants and local modes, in VASP, in the small cell (71 atoms): 11,408 s on 16 vCPUs (AMD EPYC).", "HSE06 relaxation and displacements, in VASP, in the small cell (71 atoms): 10,742 s on 32 vCPUs (Intel Xeon).", "PBEsol relaxation and displacements, in VASP, in the small cell (71 atoms): 4,591 s on 16 vCPUs (AMD EPYC).", "RPBE relaxation and displacements, in VASP, in the small cell (71 atoms): 3,496 s on 16 vCPUs (AMD EPYC).", "r²SCAN single point at another spin, in VASP, in the small cell (71 atoms): 1,702 s on 16 vCPUs (AMD EPYC)."]}